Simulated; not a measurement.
{"property": "binding of a point defect to a dislocation", "host": "Mo", "host_structure": "bcc", "dislocation": "1/2⟨111⟩ screw dislocation", "burgers_vector": "1/2⟨111⟩, 2.71 Å long", "line": "⟨111⟩", "defect": "Fe in place of Mo", "series": ["Substitutes for Mo, and its vacancy, at the 1/2⟨111⟩ screw dislocation in Mo, by defect", "Fe in place of Mo at the dislocations of Mo, by dislocation", "Substitutional Fe at the 1/2⟨111⟩ screw dislocation in bcc elements, by host"], "definition": "The defect's energy in the perfect crystal less that at its best place found at the core, each over the same cell without it, so that a positive value means attraction. The defect is defined by the atoms added and removed, and may take any shape.", "cell": "A periodic cell of 693 atoms, 8.1 Å long along the line, has two straight dislocations of opposite sign. Each lies 24 Å from the nearest other, and the cell was strained to cancel its mean normal stresses across the line, which leaves shear stresses of up to 0.2 GPa. One dislocation takes the defect.", "method": "Plane-wave PAW DFT in our DFT code, at 0 K, with no vibrations or spin–orbit coupling. Every run has a cutoff of 330 eV (the middle of its fade, and below the program's default for many elements) and Gaussian smearing of 0.25 eV. PBEsol relaxed the structures, at its own lattice. The values in r²SCAN and RPBE are single points on those, scaled to each one's own volume. Each supercell's energy follows our DFT code's search for lower electronic states, magnetic ones included. The reference is a perfect supercell of 216 atoms with the same length along the line. Forces are under 0.02 eV/Å, with the atoms over 11 Å across the line from the defect held, on a 1×1×2 k-mesh that is shifted by a quarter step. Half-shifted meshes of 1×1×6 and 3×3×8 in the two cells, run from the same moments with no new search, change PBEsol's binding by +0.04 eV, which is added to each method's value. They also decide between places within 0.08 eV.", "search": "At the core the learned potential PET-OMat made 23 relaxations, from unlike sites and from random leaps. DFT relaxed 4 structures: the lowest of those and some sites picked for their strain or bonding. The perfect crystal was searched likewise, with 1 in DFT.", "known_errors": "This kind of calculation narrowly missed its check against measurements. r²SCAN gave 9 of 13 bindings within a factor of 1.5 (median error 18%), while H in Al, N in Fe, O in Ta and Ag in Al were 36 to 70% too weak. Differences between like cases had 13 of 16 signs right, but a median error of 53%, where 50% was allowed. That covers only the hosts Al, Fe, Ni, Cu, Ag, Ta and W. In a test with embedded-atom potentials, this cell bound a vacancy 0% more strongly in W and 6% more strongly in Fe than a cell over twice as wide. In 5 DFT repeats, a line at least half as long again changed the binding by 0.015 eV (3%) on average. In 11 random cases, a search twice as wide and from another seed changed none by over 0.03 eV (3%). On nine bindings in Al, Cu, Mo and W, eight of them in smaller cells, r²SCAN in VASP differed by 0.012 eV (2%) on average, and by at most 0.035 eV (9%). On 27 in Al, Nb and Ta it differed by 0.029 eV (4%) on average, and most for Fe, whose moments differed too: by 0.12 eV (14%) in Ta, and by 0.23 eV in Nb, where our DFT code found no binding. In 58 tests of r²SCAN, PBEsol and RPBE on small cells, these settings gave forces within 0.5% of those at 600 eV with the default cores.", "binding_energy_eV": {"PBEsol": 0.48, "r²SCAN": 0.4, "RPBE": 0.42}, "agreement": "All find attraction. They span 0.08 eV, or 18% of their mean size.", "by_place": {"about": "PBEsol's binding at each unlike place that it relaxed, on the relaxations' mesh, plus the finer meshes' change of the best place's binding. So the other rows can be 0.1 eV off.", "columns": ["x from the core's middle (Å)", "y", "the clean site's volume (% over the crystal's)", "nearest atoms", "binding (eV)"], "rows": [[0.0, 1.6, 3.3, "12 Mo at 2.59–3.20 Å", 0.48], [0.0, -3.1, 1.6, "12 Mo at 2.56–3.09 Å", 0.34], [0.0, 10.4, -0.2, "14 Mo at 2.65–3.18 Å", 0.09], [-12.9, -11.8, 0.1, "14 Mo at 2.70–3.10 Å", 0.02, "between the dislocations"]]}, "structures_in_PBEsol": {"about": "Of the main states. Atoms are given in Å from the guest, with z along the line, and at the core y normal to {110}. The crystal's nearest neighbours are 2.71 Å apart. A Löwdin charge depends on its basis, and suits only a comparison of the two places.", "clean_core": {"atoms_unlike_the_crystal's_by_common_neighbour_analysis_in_2.71_ang_of_line": {"other": 3}}, "at_the_core": {"ang_from_the_core's_middle": 1.6, "clean_site's_Voronoi_volume_percent_over_the_crystal's": 3.3, "nearest_atoms": "12 Mo at 2.59–3.20 Å", "ang_off_its_site": 0.03, "host_atoms_that_moved_over_0.3_bonds": 0, "Lowdin_charge_e": 0.43, "moment_added_to_the_cell_muB": 2.2, "guest's_Hirshfeld_moment_muB": 1.98, "atoms": ["Fe 0.00 0.00 0.00", "Mo -2.56 -0.05 -0.39", "Mo 2.56 -0.05 0.40", "Mo 0.00 -0.04 2.66", "Mo 0.01 -0.04 -2.66", "Mo -1.28 -2.23 -0.90", "Mo 1.28 2.16 -1.07", "Mo 1.28 -2.24 0.90", "Mo -1.28 2.16 1.07", "Mo -1.26 2.16 -1.62", "Mo 1.26 2.16 1.62", "Mo -1.32 -2.29 1.81", "Mo 1.32 -2.29 -1.81", "Mo 2.62 -0.06 -2.31", "Mo -2.62 -0.06 2.32", "Mo -2.59 -0.06 -3.11", "Mo 2.59 -0.06 3.12"]}, "in_the_perfect_crystal": {"nearest_atoms": "14 Mo at 2.70–3.10 Å", "ang_off_its_site": 0.0, "host_atoms_that_moved_over_0.3_bonds": 0, "Lowdin_charge_e": 0.5, "moment_added_to_the_cell_muB": 3.0, "guest's_Hirshfeld_moment_muB": 2.34, "atoms": ["Fe 0.00 0.00 0.00", "Mo -1.27 -2.20 0.90", "Mo 1.27 2.20 -0.90", "Mo -2.55 0.00 -0.90", "Mo 2.55 0.00 0.90", "Mo 1.27 -2.21 -0.90", "Mo 0.00 0.00 -2.70", "Mo -1.27 2.21 0.90", "Mo 0.00 0.00 2.70", "Mo 1.26 -2.18 1.79", "Mo -1.26 2.18 -1.79", "Mo -1.26 -2.18 -1.79", "Mo 2.52 0.00 -1.79", "Mo 1.26 2.19 1.79", "Mo -2.52 0.00 1.79"]}}, "run_times": ["PBEsol relaxation of the host alone in the dipole's cell, with a search for lower electronic states, in our DFT code (693 atoms): 229 s on one H100.", "a search of a defect's sites and shapes, with the learned potential PET-OMat, 2 runs (216 to 693 atoms): 36 to 94 s each on 16 vCPUs (AMD EPYC, Intel Xeon).", "PBEsol relaxation of the defect in the dipole's cell, with a search for lower electronic states, in our DFT code, 3 runs (693 atoms): 178 to 204 s each on one H200.", "PBEsol relaxation of the defect in the dipole's cell, with a search for lower electronic states, in our DFT code (693 atoms): 209 s on one H100.", "PBEsol single point of the host alone in the dipole's cell, on a finer mesh, in our DFT code (693 atoms): 26 s on one H200.", "PBEsol single point of the defect in the dipole's cell, on a finer mesh, in our DFT code (693 atoms): 61 s on one H200.", "r²SCAN single point of the defect in the dipole's cell, with a search for lower electronic states, in our DFT code (693 atoms): 185 s on one H200.", "r²SCAN single point of the host alone in the dipole's cell, with a search for lower electronic states, in our DFT code (693 atoms): 332 s on one H200.", "RPBE single point of the defect in the dipole's cell, with a search for lower electronic states, in our DFT code (693 atoms): 149 s on one H200.", "RPBE single point of the host alone in the dipole's cell, with a search for lower electronic states, in our DFT code (693 atoms): 180 s on one H200.", "PBEsol relaxation of the host alone in the perfect supercell, with a search for lower electronic states, in our DFT code (216 atoms): 694 s on 16 vCPUs (AMD EPYC).", "PBEsol relaxation of the defect in the perfect supercell, with a search for lower electronic states, in our DFT code (216 atoms): 1,117 s on 16 vCPUs (AMD EPYC).", "PBEsol single point of the host alone in the perfect supercell, on a finer mesh, in our DFT code (216 atoms): 24 s on one H100.", "PBEsol single point of the defect in the perfect supercell, on a finer mesh, in our DFT code (216 atoms): 51 s on one H100.", "r²SCAN single point of the defect in the perfect supercell, with a search for lower electronic states, in our DFT code (216 atoms): 1,177 s on 16 vCPUs (AMD EPYC).", "r²SCAN single point of the host alone in the perfect supercell, with a search for lower electronic states, in our DFT code (216 atoms): 1,395 s on 16 vCPUs (AMD EPYC).", "RPBE single point of the defect in the perfect supercell, with a search for lower electronic states, in our DFT code (216 atoms): 772 s on 16 vCPUs (AMD EPYC).", "RPBE single point of the host alone in the perfect supercell, with a search for lower electronic states, in our DFT code (216 atoms): 748 s on 16 vCPUs (AMD EPYC)."]}